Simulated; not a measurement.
{"series": "Selective deposition: each precursor on a layer of IiPr [1,3-diisopropylimidazol-2-ylidene] on bare Ru(0001)", "what_changes": "the precursor", "about": "These values are gathered from the members' own records, and the series may have further members that aren't given here. A pair of members is compared in the methods that have both. The methods disagree on it if two put it in opposite orders, each by more than any stated margin, and it's otherwise too close to tell if one is within that margin. Signs are counted likewise. A percentage is null where the mean size is within the margin. Agreement between methods doesn't show that they're right.", "quantities": [{"quantity": "the whole precursor's adsorption energy on the full layer, in eV", "methods_and_checks": ["Plane-wave PAW DFT on slabs in the DFT code. Learned potentials proposed the structures, r²SCAN+rVV10 converged them, and any other method is a single point on those. Energies have no zero-point terms. Each member has the fastest of its searched reactions, by transition-state theory at 250 °C and 10 Pa, so the sort can change along the series. A product can fall back until its by-product leaves, or until a further step uses it up, which is assumed to take a second. An H atom that splits off an arriving molecule on a metal is assumed not to return. The layer is one packing in a small periodic cell, on an ideal slab, and a missing molecule repeats in every cell. A real layer has a range of gaps, and boundaries and dirt, and can spread aside to make room. A co-reactant can also change it, as by hydrolysing a silane's remaining ligands. So these numbers don't say whether a real film grows. No barrier in a layer has been checked against a measurement. Forty cases on layers were searched again, from another seed and with twice the effort. In r²SCAN+rVV10, 76 bound states moved by 0.06 eV on average (5% of the binding), and three were lower by 0.2 to 0.9 eV. 126 reactions' tops moved by 0.15 eV (13% of their mean distance from the gas's level): 12 were lower by 0.2 to 1.3 eV, and 14 higher by 0.2 to 1.0. So the fastest rate at 250 °C moved over a hundredfold on 17 of 75 faces. Both searches share their potentials and their rules for sites, and can miss the same path. These are calculated steps on ideal slabs, and no forecast of whether or where a film grows, even where the methods agree. A rule that we built on such steps called 22 of 50 published cases of selective deposition rightly (44%), where always saying “no selectivity” gets 25."], "members": [{"member": "Hf(NMe₂)₄ [tetrakis(dimethylamido)hafnium]", "r²SCAN+rVV10": -0.77, "rev-vdW-DF2": -0.64, "optB88-vdW": -0.95}, {"member": "HfCl₄ [hafnium tetrachloride]", "r²SCAN+rVV10": -0.49, "rev-vdW-DF2": -0.42, "optB88-vdW": -0.61}]}, {"quantity": "the energy of the fastest reaction's top on the full layer, from the reactants, in eV", "methods_and_checks": ["Plane-wave PAW DFT on slabs in the DFT code. Learned potentials proposed the structures, r²SCAN+rVV10 converged them, and any other method is a single point on those. Energies have no zero-point terms. Each member has the fastest of its searched reactions, by transition-state theory at 250 °C and 10 Pa, so the sort can change along the series. A product can fall back until its by-product leaves, or until a further step uses it up, which is assumed to take a second. An H atom that splits off an arriving molecule on a metal is assumed not to return. The layer is one packing in a small periodic cell, on an ideal slab, and a missing molecule repeats in every cell. A real layer has a range of gaps, and boundaries and dirt, and can spread aside to make room. A co-reactant can also change it, as by hydrolysing a silane's remaining ligands. So these numbers don't say whether a real film grows. No barrier in a layer has been checked against a measurement. Forty cases on layers were searched again, from another seed and with twice the effort. In r²SCAN+rVV10, 76 bound states moved by 0.06 eV on average (5% of the binding), and three were lower by 0.2 to 0.9 eV. 126 reactions' tops moved by 0.15 eV (13% of their mean distance from the gas's level): 12 were lower by 0.2 to 1.3 eV, and 14 higher by 0.2 to 1.0. So the fastest rate at 250 °C moved over a hundredfold on 17 of 75 faces. Both searches share their potentials and their rules for sites, and can miss the same path. These are calculated steps on ideal slabs, and no forecast of whether or where a film grows, even where the methods agree. A rule that we built on such steps called 22 of 50 published cases of selective deposition rightly (44%), where always saying “no selectivity” gets 25."], "members": [{"member": "Hf(NMe₂)₄ [tetrakis(dimethylamido)hafnium]", "note": "Hf(NMe₂)₄ → C₈H₂₃HfN₄* + H*, by C–H scission. Its product has a HfC₈H₂₃N₄ with no bond to the face or the layer. Whether that would stay wasn't calculated.", "r²SCAN+rVV10": 0.88, "rev-vdW-DF2": 1.04, "optB88-vdW": 0.77}, {"member": "HfCl₄ [hafnium tetrachloride]", "note": "HfCl₄ → HfCl₃* + Cl*. Somewhere on its path inhibitors have moved across the face, with no barrier calculated for that.", "r²SCAN+rVV10": 0.66, "rev-vdW-DF2": 1.06, "optB88-vdW": 0.97}]}, {"quantity": "the whole precursor's adsorption energy on the layer with one molecule missing, in eV", "methods_and_checks": ["Plane-wave PAW DFT on slabs in the DFT code. Learned potentials proposed the structures, r²SCAN+rVV10 converged them, and any other method is a single point on those. Energies have no zero-point terms. Each member has the fastest of its searched reactions, by transition-state theory at 250 °C and 10 Pa, so the sort can change along the series. A product can fall back until its by-product leaves, or until a further step uses it up, which is assumed to take a second. An H atom that splits off an arriving molecule on a metal is assumed not to return. The layer is one packing in a small periodic cell, on an ideal slab, and a missing molecule repeats in every cell. A real layer has a range of gaps, and boundaries and dirt, and can spread aside to make room. A co-reactant can also change it, as by hydrolysing a silane's remaining ligands. So these numbers don't say whether a real film grows. No barrier in a layer has been checked against a measurement. Forty cases on layers were searched again, from another seed and with twice the effort. In r²SCAN+rVV10, 76 bound states moved by 0.06 eV on average (5% of the binding), and three were lower by 0.2 to 0.9 eV. 126 reactions' tops moved by 0.15 eV (13% of their mean distance from the gas's level): 12 were lower by 0.2 to 1.3 eV, and 14 higher by 0.2 to 1.0. So the fastest rate at 250 °C moved over a hundredfold on 17 of 75 faces. Both searches share their potentials and their rules for sites, and can miss the same path. These are calculated steps on ideal slabs, and no forecast of whether or where a film grows, even where the methods agree. A rule that we built on such steps called 22 of 50 published cases of selective deposition rightly (44%), where always saying “no selectivity” gets 25."], "members": [{"member": "Hf(NMe₂)₄ [tetrakis(dimethylamido)hafnium]", "note": "It binds more strongly beyond a barrier to its entry.", "r²SCAN+rVV10": -1.23, "rev-vdW-DF2": -0.97, "optB88-vdW": -1.32}, {"member": "HfCl₄ [hafnium tetrachloride]", "r²SCAN+rVV10": -3.26, "rev-vdW-DF2": -2.74, "optB88-vdW": -2.83}]}, {"quantity": "the energy of the fastest reaction's top on the layer with one molecule missing, from the reactants, in eV", "methods_and_checks": ["Plane-wave PAW DFT on slabs in the DFT code. Learned potentials proposed the structures, r²SCAN+rVV10 converged them, and any other method is a single point on those. Energies have no zero-point terms. Each member has the fastest of its searched reactions, by transition-state theory at 250 °C and 10 Pa, so the sort can change along the series. A product can fall back until its by-product leaves, or until a further step uses it up, which is assumed to take a second. An H atom that splits off an arriving molecule on a metal is assumed not to return. The layer is one packing in a small periodic cell, on an ideal slab, and a missing molecule repeats in every cell. A real layer has a range of gaps, and boundaries and dirt, and can spread aside to make room. A co-reactant can also change it, as by hydrolysing a silane's remaining ligands. So these numbers don't say whether a real film grows. No barrier in a layer has been checked against a measurement. Forty cases on layers were searched again, from another seed and with twice the effort. In r²SCAN+rVV10, 76 bound states moved by 0.06 eV on average (5% of the binding), and three were lower by 0.2 to 0.9 eV. 126 reactions' tops moved by 0.15 eV (13% of their mean distance from the gas's level): 12 were lower by 0.2 to 1.3 eV, and 14 higher by 0.2 to 1.0. So the fastest rate at 250 °C moved over a hundredfold on 17 of 75 faces. Both searches share their potentials and their rules for sites, and can miss the same path. These are calculated steps on ideal slabs, and no forecast of whether or where a film grows, even where the methods agree. A rule that we built on such steps called 22 of 50 published cases of selective deposition rightly (44%), where always saying “no selectivity” gets 25."], "members": [{"member": "Hf(NMe₂)₄ [tetrakis(dimethylamido)hafnium]", "note": "Hf(NMe₂)₄ → C₈H₂₃HfN₄* + H*, by C–H scission. Its top is a constrained structure, and no saddle.", "r²SCAN+rVV10": -0.92, "rev-vdW-DF2": -0.55, "optB88-vdW": -0.94}, {"member": "HfCl₄ [hafnium tetrachloride]", "note": "HfCl₄ → HfCl₃* + Cl*.", "r²SCAN+rVV10": -3.15, "rev-vdW-DF2": -2.65, "optB88-vdW": -2.74}]}]}